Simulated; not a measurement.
{"material": "Cmcm InPO₄(010) on Cmcm TlI(010)", "family": "junctions of semiconductors and insulators", "design": {"substrate": "TlI", "film": "InPO4", "fit": 1}, "method": "Our DFT code. r²SCAN+rVV10 with PAW at 480 eV and a dipole correction, on two stoichiometric slabs that meet at one interface, in vacuum. A metal's slab is about 12 Å thick, and another's about 18 to 22 Å, or less in the densest crystals. The learned potential PET-MAD, with D3, thins the strained film, relaxes each slab's far face, and searches the placings of a few stored endings. It moves a magnetic metal, and some other magnets, only as a whole, and those thin as a usual metal does. For up to three pairs of endings, DFT then relaxes up to 6 Å on each side of the interface, with the rest of the film rigid, and the same atoms of each slab alone. The values are those of the pair with the highest work of separation less the cost of its two cuts, which is the potential's less what the bare slabs gain in DFT. Band edges are the unstrained bulk crystals' in HSE06, plus spin–orbit shifts from r²SCAN in VASP where an element is as heavy as Cu (in a magnet, only with Se, Br, Te or I). They are lined up by the atoms' potentials in each slab's middle, and followed to the interface along any field there. Where a metal's carriers enter r²SCAN's own bands, they are read just behind the relaxed atoms. The crystals were relaxed once beforehand in VASP's r²SCAN+rVV10, and PET-MAD ranked their faces.", "check_against_measurements": {"summary": "The valence offsets were compared with published measurements on 103 pairs, whatever face was measured, and the conduction offsets on 40, many of them derived from measured gaps. They were 0.91 and 0.93 eV off (root mean square). Half of the valence offsets were within 0.38 eV, but 19 missed by over 1 eV, and the worst by 3.9 eV. Sorted afterwards, those with a face that is said to be made neutral by a partly filled plane, or with a warning of a field, did no better than predicting no change, and those with a gap of over 6 eV were about 1.2 eV off. The work and the dipole are unchecked. About a fifth of the library was added after this comparison: most of its magnets, ordered alloys and semimetals, every crystal of over 24 atoms, and those with Pr, Nd or a noble gas.", "properties": {"valence offset": {"bar": "missed, with a mean error in a change of 0.92 eV, against a bar of 0.35 and 1.76 for predicting no change", "least_change_taken_as_resolved": "0.95 eV"}, "conduction offset": {"bar": "missed, with a mean error in a change of 0.70 eV, against a bar of 0.35 and 1.42 for predicting no change", "least_change_taken_as_resolved": "0.95 eV"}}}, "known_limit": "Our DFT code often warns that a k-mesh, which is shifted off Γ, lacks the crystal's symmetry. For 107 bulk crystals with that warning, the HSE06 gaps were within 0.1 eV of VASP's. Its effect on the slabs is untested.", "no_result": "In the learned potential PET-MAD the two crystals' atoms mix at once, so the search found no abrupt interface.", "run_times": ["HSE06 band edges of a bulk crystal in our DFT code, 2 runs (4 to 12 atoms): 13 to 18 s each on 16 vCPUs (AMD EPYC).", "r²SCAN+rVV10 potentials and edges of a bulk crystal in our DFT code, 2 runs (4 to 12 atoms): 6 to 8 s each on 16 vCPUs (AMD EPYC)."]}